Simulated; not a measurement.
{"series": "Paramagnetic pairs with S on a site of N in wurtzite GaN, at the charge 0", "what_changes": "its partner (a small v is a vacancy)", "about": "These values are gathered from the members' own records, and the series may have further members that aren't given here. A pair of members is compared in the methods that have both. The methods disagree on it if two put it in opposite orders, each by more than any stated margin, and it's otherwise too close to tell if one is within that margin. Signs are counted likewise. A percentage is null where the mean size is within the margin. Agreement between methods doesn't show that they're right.", "quantities": [{"quantity": "the principal hyperfine coupling of ⁶⁹Ga, for the shell and along the axis where it's largest in HSE06, in MHz", "methods_and_checks": ["These are calculated by DFT in VASP, in HSE06, a dielectric-dependent PBE0, r²SCAN and PBEsol, all at HSE06's static structure, with no spin–orbit coupling. Even in the hybrids, a small isotropic part can be off by tens of per cent or more for that reason, as each record's tests on radicals show. Each cell has one k-point. For the same spin density a coupling goes as 1/S. Against measured couplings, HSE06's median error in size was 7% for nuclei other than transition-metal guests' own, which passed our check, and 39% for those, which missed it: d³ and d⁵ ions were too small, and the d⁷ and d⁸ ions of Co, Ni and Cu too large."], "members": [{"member": "Fe_Ga, S = 2", "HSE06": 16.3, "DD-PBE0": 17.7, "r²SCAN": 19.3, "PBEsol": 22.8}, {"member": "Li_Ga, S = 1/2", "HSE06": -103.0, "DD-PBE0": -98.7, "r²SCAN": -104.0, "PBEsol": -74.2}, {"member": "Mn_Ga, S = 5/2", "HSE06": 13.1, "DD-PBE0": 14.1, "r²SCAN": 16.0, "PBEsol": 18.3}, {"member": "v_Ga, S = 1", "HSE06": -53.3, "DD-PBE0": -51.3, "r²SCAN": -55.1, "PBEsol": -44.7}], "agreement": {"margin": 1.0, "all methods": {"on_each_member's_sign": {"agree": 4, "disagree": 0}, "on_each_pair's_order": {"agree": 6, "disagree": 0}}, "DD-PBE0 against HSE06": {"on_each_member's_sign": {"agree": 4, "disagree": 0}, "on_each_pair's_order": {"agree": 6, "disagree": 0}, "mean_difference": 2.17, "mean_absolute_difference_as_percent_of_the_mean_size": 4.7, "mean_absolute_difference_in_changes_between_members_as_percent_of_their_mean_size": 2.5}, "r²SCAN against HSE06": {"on_each_member's_sign": {"agree": 4, "disagree": 0}, "on_each_pair's_order": {"agree": 6, "disagree": 0}, "mean_difference": 0.775, "mean_absolute_difference_as_percent_of_the_mean_size": 4.7, "mean_absolute_difference_in_changes_between_members_as_percent_of_their_mean_size": 4.3}, "PBEsol against HSE06": {"on_each_member's_sign": {"agree": 4, "disagree": 0}, "on_each_pair's_order": {"agree": 6, "disagree": 0}, "mean_difference": 12.3, "mean_absolute_difference_as_percent_of_the_mean_size": 26.4, "mean_absolute_difference_in_changes_between_members_as_percent_of_their_mean_size": 17.2}}}, {"quantity": "the principal hyperfine coupling of ¹⁴N, for the shell and along the axis where it's largest in HSE06, in MHz", "methods_and_checks": ["These are calculated by DFT in VASP, in HSE06, a dielectric-dependent PBE0, r²SCAN and PBEsol, all at HSE06's static structure, with no spin–orbit coupling. Even in the hybrids, a small isotropic part can be off by tens of per cent or more for that reason, as each record's tests on radicals show. Each cell has one k-point. For the same spin density a coupling goes as 1/S. Against measured couplings, HSE06's median error in size was 7% for nuclei other than transition-metal guests' own, which passed our check, and 39% for those, which missed it: d³ and d⁵ ions were too small, and the d⁷ and d⁸ ions of Co, Ni and Cu too large."], "members": [{"member": "Fe_Ga, S = 2", "HSE06": 3.99, "DD-PBE0": 4.19, "r²SCAN": 4.73, "PBEsol": 5.16}, {"member": "Li_Ga, S = 1/2", "HSE06": 101.0, "DD-PBE0": 95.5, "r²SCAN": 115.0, "PBEsol": 60.2}, {"member": "Mn_Ga, S = 5/2", "HSE06": 0.94, "DD-PBE0": 1.01, "r²SCAN": 2.06, "PBEsol": 1.0}, {"member": "v_Ga, S = 1", "HSE06": 57.6, "DD-PBE0": 55.3, "r²SCAN": 68.6, "PBEsol": 41.9}], "agreement": {"margin": 1.0, "all methods": {"on_each_member's_sign": {"agree": 3, "disagree": 0, "too_close_to_tell": 1}, "on_each_pair's_order": {"agree": 6, "disagree": 0}}, "DD-PBE0 against HSE06": {"on_each_member's_sign": {"agree": 3, "disagree": 0, "too_close_to_tell": 1}, "on_each_pair's_order": {"agree": 6, "disagree": 0}, "mean_difference": -1.88, "mean_absolute_difference_as_percent_of_the_mean_size": 4.9, "mean_absolute_difference_in_changes_between_members_as_percent_of_their_mean_size": 5.5}, "r²SCAN against HSE06": {"on_each_member's_sign": {"agree": 3, "disagree": 0, "too_close_to_tell": 1}, "on_each_pair's_order": {"agree": 6, "disagree": 0}, "mean_difference": 6.71, "mean_absolute_difference_as_percent_of_the_mean_size": 16.4, "mean_absolute_difference_in_changes_between_members_as_percent_of_their_mean_size": 14.0}, "PBEsol against HSE06": {"on_each_member's_sign": {"agree": 3, "disagree": 0, "too_close_to_tell": 1}, "on_each_pair's_order": {"agree": 6, "disagree": 0}, "mean_difference": -13.8, "mean_absolute_difference_as_percent_of_the_mean_size": 35.3, "mean_absolute_difference_in_changes_between_members_as_percent_of_their_mean_size": 40.0}}}]}